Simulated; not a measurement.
{"material": "P-4m2 AlInAs₂(100) [zincblende (110)] on Fm-3m LaP(100)", "family": "junctions of semiconductors and insulators", "design": {"substrate": "LaP", "film": "AlInAs2", "fit": 1}, "method": "One abrupt interface between two stoichiometric slabs in vacuum, at 0 K, with the film strained to the substrate. Indices are on the axes of each space group's standard setting. Each crystal was relaxed beforehand in r²SCAN+rVV10 in VASP. The learned potential PET-MAD ranked its faces and endings, and with D3 chose the arrangement, and but for magnetic metals and some other magnets set the film's thinning and inner displacements and each slab's far face, which DFT holds as they are. r²SCAN+rVV10 in our DFT code (PAW, 480 eV, dipole correction) relaxed up to 6 Å on each side of the interface, and the same atoms of each slab alone, for up to three pairs of endings. The values are those of the pair with the highest work of separation less the cost of its two cuts, which is the potential's less what the bare slabs gain in DFT. Band edges are those of the unstrained bulk crystals in HSE06, plus any spin–orbit shift from r²SCAN in VASP, lined up by the atoms' potentials in each slab's middle, and followed to the interface along any field there.", "check_against_measurements": {"summary": "The valence offsets were compared with published measurements on 103 pairs, whatever face was measured, and the conduction offsets on 40, many of them derived from measured gaps. They were 0.91 and 0.93 eV off (root mean square). Half of the valence offsets were within 0.38 eV, but 19 missed by over 1 eV, and the worst by 3.9 eV. Sorted afterwards, those with a face that is said to be made neutral by a partly filled plane, or with a warning of a field, did no better than predicting no change, and those with a gap of over 6 eV were about 1.2 eV off. The work and the dipole are unchecked. About a fifth of the library was added after this comparison: most of its magnets, ordered alloys and semimetals, every crystal of over 24 atoms, and those with Pr, Nd or a noble gas.", "properties": {"valence offset": {"bar": "missed, with a mean error in a change of 0.92 eV, against a bar of 0.35 and 1.76 for predicting no change", "least_change_taken_as_resolved": "0.95 eV"}, "conduction offset": {"bar": "missed, with a mean error in a change of 0.70 eV, against a bar of 0.35 and 1.42 for predicting no change", "least_change_taken_as_resolved": "0.95 eV"}}}, "known_limit": "Our DFT code often warns that a k-mesh, which is shifted off Γ, lacks the crystal's symmetry. For 107 bulk crystals with that warning, the HSE06 gaps were within 0.1 eV of VASP's. Its effect on the slabs is untested.", "warnings": ["Under this face, AlInAs₂'s ordered cell has planes with unlike shares of In and Al, where a random alloy's are alike. So its bare levels and the values belong to this ordering and ending, and needn't be the alloy's.", "AlInAs₂ is a small ordered cell, which stands for a crystal whose mixed atoms are usually disordered. Its gap and band edges may differ from a random one's by a few tenths of an eV.", "Nothing tests how far the two crystals would react in time, or whether this interface could be grown. Other faces, endings or oxygen contents can give very different values."], "caution": "Some of these results are doubtful; see the notes after them.", "substrate": {"formula": "LaP", "space_group": "Fm-3m", "lattice_lengths_A": [6.05, 6.05, 6.05], "face": "(100)", "cells_in_the_ending": 1, "outer_planes_before_relaxing": "LaP, LaP at 3.0 Å", "on_the_relaxed_bare_face": "each element's outermost atom lies at a depth of 0.0 Å for P and 0.0 Å for La", "hse06_gap_eV": 0.07, "r2scan_rvv10_gap_without_spin_orbit_coupling_eV": 0.05, "spin_orbit_coupling_included": true, "bare_ionisation_energy_eV": 3.99, "bare_electron_affinity_eV": 3.92}, "film": {"formula": "AlInAs2", "space_group": "P-4m2", "lattice_lengths_A": [4.14, 4.14, 5.898], "face": "(100)", "cells_in_the_ending": 1, "outer_planes_before_relaxing": "AlAs, InAs at 2.1 Å", "on_the_relaxed_bare_face": "each element's outermost atom lies at a depth of 0.0 Å for As, 0.8 Å for Al and 2.2 Å for In", "note": "The lattice lengths are the unstrained crystal's, and the bare levels the strained film's.", "hse06_gap_eV": 1.4, "r2scan_rvv10_gap_without_spin_orbit_coupling_eV": 1.22, "spin_orbit_coupling_included": true, "bare_ionisation_energy_eV": 5.44, "bare_electron_affinity_eV": 4.04}, "fit": "3 cells of AlInAs₂(100) on 4 of LaP(100), with [001] along [001], in 73.2 Å² and 136 atoms; the film is strained by +2.6% and −2.6% in the plane and −0.4% along its normal", "values": {"valence_offset_eV": -0.95, "conduction_offset_eV": 0.37, "work_of_separation_J_per_m2": 0.69, "shortest_distance_across_A": 2.4, "interface_dipole_eV": 0.49, "alignment": "straddling (type I), with the lower conduction edge in LaP and the higher valence edge in LaP"}, "standard_errors": {}, "definitions": {"valence_offset_eV": "The film's valence edge less the substrate's.", "conduction_offset_eV": "The film's conduction edge less the substrate's.", "work_of_separation_J_per_m2": "The energy to part the interface into two relaxed slabs, with the film still strained.", "shortest_distance_across_A": "The shortest distance between an atom of the substrate and one of the film.", "interface_dipole_eV": "How far joining raises the film's levels against the substrate's, from where a common vacuum level puts them."}, "search": ["the learned potential PET-MAD, with D3's dispersion, relaxed 32 placings of 2 pairs of endings, and has a work of separation of 0.80 J/m² for this one", "LaP ends, before relaxing and in one cell of its face, in LaP, LaP at 3.0 Å", "AlInAs₂ ends, before relaxing and in one cell of its face, in AlAs, InAs at 2.1 Å", "AlInAs₂'s indices are on its ordered cell's axes, and its (100) is the (110) face of its parent zincblende"], "other_endings": ["in the same DFT with AlInAs₂ ending in InAs, AlAs at 2.1 Å, which ranks 0.08 J/m² behind: valence offset −0.82 eV, conduction offset +0.50 eV, dipole +0.51 eV and work of separation 0.61 J/m², with a bare ionisation energy of 5.32 eV for AlInAs₂ and As–P nearest across (its joined cell's furthest atom, of In, moved 0.65 Å; less sure, for next to no gap in the joined cell)"], "bonding": "shortest distance across 2.40 Å (As–P, the film's atom first); contacts within 1.17 times their covalent radii and 0.7 Å of both atoms' shortest: As–P 1.4 per nm² at 2.40 Å, Al–P 2.7 per nm² at 2.40 Å, As–La 6.8 per nm² at 3.04–3.72 Å, Al–La 1.4 per nm² at 3.49 Å", "structure": {"cell_A": [[4.278, 4.278, 0.0], [-8.556, 8.556, 0.0], [0.0, 0.0, 60.48]], "symbols": "La P La P La P La P La P La P La P La P La P La P La P La P La P La P La P La P La P La P La P La P La P La P La P La P La P La P La P La P La P La P La P La P In As Al As In As Al As In As Al As In As Al As In As Al As In As Al As In As Al As In As Al As In As Al As In As Al As In As Al As In As Al As In As Al As In As Al As In As Al As In As Al As In As Al As In As Al As", "substrate_atoms": 64, "positions_from_the_learned_potential_A": [[-2.14, 6.43, 7.07], [-4.28, 4.29, 7.01], [-4.28, 4.29, 10.01], [-2.14, 6.42, 9.98], [-2.14, 6.42, 12.99], [-4.28, 4.28, 12.99], [-4.28, 4.28, 16.01], [-2.14, 6.42, 16.01], [-2.14, 6.42, 19.04], [-4.28, 4.28, 19.04], [-4.28, 4.28, 22.06], [-2.14, 6.42, 22.06], [-2.13, 6.4, 25.02], [-4.28, 4.3, 25.09], [0.05, 8.45, 28.02], [-2.16, 6.52, 28.2], [-6.41, 6.43, 7.07], [-4.28, 8.56, 7.01], [-4.28, 8.56, 10.01], [-2.14, 10.7, 9.98], [-6.42, 6.42, 12.99], [-4.28, 8.56, 12.99], [-4.28, 8.56, 16.01], [-6.42, 6.42, 16.01], [-6.42, 6.42, 19.04], [-4.28, 8.56, 19.04], [-4.28, 8.56, 22.06], [-6.42, 6.42, 22.06], [-6.38, 6.44, 25.01], [-4.26, 8.57, 25.05], [-4.21, 8.6, 27.9], [-6.35, 6.47, 28.22], [2.14, 2.15, 7.07], [-0.0, 0.01, 7.01], [0.0, 0.01, 10.01], [2.13, 2.14, 9.98], [2.14, 2.14, 12.99], [0.0, 0.0, 12.99], [0.0, 0.0, 16.01], [2.14, 2.14, 16.01], [2.14, 2.14, 19.04], [0.0, 0.0, 19.04], [0.0, 0.0, 22.06], [2.14, 2.14, 22.06], [-6.42, 10.69, 25.02], [-8.53, 8.54, 25.08], [4.19, 4.31, 28.02], [-6.29, 10.65, 28.2], [-2.14, 2.15, 7.07], [-0.0, 4.29, 7.01], [0.0, 4.29, 10.01], [2.13, 6.42, 9.98], [-2.14, 2.14, 12.99], [0.0, 4.28, 12.99], [0.0, 4.28, 16.01], [-2.14, 2.14, 16.01], [-2.14, 2.14, 19.04], [0.0, 4.28, 19.04], [0.0, 4.28, 22.06], [-2.14, 2.14, 22.06], [2.11, 6.38, 25.01], [-0.05, 4.22, 25.11], [-0.1, 4.15, 28.03], [1.96, 6.21, 27.86], [0.07, 7.18, 52.79], [-2.36, 7.6, 53.47], [-3.18, 6.78, 51.3], [-2.75, 4.36, 51.23], [0.37, 7.49, 49.14], [-2.24, 7.73, 49.18], [-3.19, 6.79, 47.11], [-2.75, 4.37, 47.11], [0.38, 7.5, 45.04], [-2.22, 7.76, 45.04], [-3.19, 6.79, 42.98], [-2.75, 4.37, 42.98], [0.38, 7.5, 40.92], [-2.22, 7.76, 40.92], [-3.19, 6.79, 38.86], [-2.75, 4.37, 38.86], [0.38, 7.5, 36.8], [-2.22, 7.76, 36.8], [-3.19, 6.83, 34.7], [-2.76, 4.41, 34.76], [0.32, 7.53, 32.76], [-2.25, 7.79, 32.55], [-2.98, 6.62, 30.47], [-2.75, 4.22, 30.66], [-2.78, 10.03, 52.79], [-5.22, 10.45, 53.47], [-6.03, 9.63, 51.3], [-5.6, 7.21, 51.23], [-2.48, 10.34, 49.14], [-5.09, 10.58, 49.18], [-6.04, 9.64, 47.11], [-5.6, 7.22, 47.11], [-2.47, 10.36, 45.04], [-5.07, 10.61, 45.04], [-6.04, 9.64, 42.98], [-5.6, 7.22, 42.98], [-2.47, 10.36, 40.92], [-5.07, 10.61, 40.92], [-6.04, 9.64, 38.86], [-5.6, 7.22, 38.86], [-2.47, 10.36, 36.8], [-5.07, 10.61, 36.8], [-5.99, 9.63, 34.71], [-5.62, 7.2, 34.65], [-2.42, 10.4, 32.5], [-5.03, 10.56, 32.55], [-6.2, 9.83, 30.47], [-5.53, 7.28, 30.34], [2.92, 4.33, 52.79], [0.49, 4.75, 53.47], [-0.33, 3.93, 51.3], [0.1, 1.51, 51.23], [3.23, 4.63, 49.14], [0.61, 4.88, 49.18], [-0.33, 3.93, 47.11], [0.1, 1.51, 47.11], [3.23, 4.65, 45.04], [0.63, 4.9, 45.04], [-0.33, 3.93, 42.98], [0.1, 1.51, 42.98], [3.23, 4.65, 40.92], [0.63, 4.9, 40.92], [-0.33, 3.93, 38.86], [0.1, 1.51, 38.86], [3.23, 4.65, 36.8], [0.63, 4.9, 36.8], [-0.37, 3.89, 34.85], [0.14, 1.5, 34.76], [3.27, 4.57, 32.76], [0.7, 4.96, 32.93], [-0.57, 3.68, 31.41], [-0.03, 1.5, 30.67]], "relaxed_positions_A": [[-2.14, 6.43, 7.07], [-4.28, 4.29, 7.01], [-4.28, 4.29, 10.01], [-2.14, 6.42, 9.98], [-2.14, 6.42, 12.99], [-4.28, 4.28, 12.99], [-4.28, 4.28, 16.01], [-2.14, 6.42, 16.01], [-2.14, 6.42, 19.04], [-4.28, 4.28, 19.04], [-4.28, 4.28, 22.06], [-2.14, 6.42, 22.06], [-2.14, 6.41, 25.04], [-4.29, 4.3, 25.11], [0.04, 8.45, 28.01], [-2.18, 6.5, 28.22], [-6.41, 6.43, 7.07], [-4.28, 8.56, 7.01], [-4.28, 8.56, 10.01], [-2.14, 10.7, 9.98], [-6.42, 6.42, 12.99], [-4.28, 8.56, 12.99], [-4.28, 8.56, 16.01], [-6.42, 6.42, 16.01], [-6.42, 6.42, 19.04], [-4.28, 8.56, 19.04], [-4.28, 8.56, 22.06], [-6.42, 6.42, 22.06], [-6.37, 6.45, 25.03], [-4.24, 8.59, 25.07], [-4.21, 8.62, 27.91], [-6.36, 6.46, 28.26], [2.14, 2.15, 7.07], [-0.0, 0.01, 7.01], [0.0, 0.01, 10.01], [2.13, 2.14, 9.98], [2.14, 2.14, 12.99], [0.0, 0.0, 12.99], [0.0, 0.0, 16.01], [2.14, 2.14, 16.01], [2.14, 2.14, 19.04], [0.0, 0.0, 19.04], [0.0, 0.0, 22.06], [2.14, 2.14, 22.06], [-6.42, 10.69, 25.04], [-8.53, 8.54, 25.11], [4.18, 4.31, 28.01], [-6.32, 10.65, 28.22], [-2.14, 2.15, 7.07], [-0.0, 4.29, 7.01], [0.0, 4.29, 10.01], [2.13, 6.42, 9.98], [-2.14, 2.14, 12.99], [0.0, 4.28, 12.99], [0.0, 4.28, 16.01], [-2.14, 2.14, 16.01], [-2.14, 2.14, 19.04], [0.0, 4.28, 19.04], [0.0, 4.28, 22.06], [-2.14, 2.14, 22.06], [2.11, 6.39, 25.04], [-0.03, 4.24, 25.14], [-0.11, 4.16, 28.04], [1.96, 6.23, 27.89], [0.09, 7.19, 52.82], [-2.34, 7.61, 53.49], [-3.16, 6.79, 51.32], [-2.73, 4.37, 51.25], [0.39, 7.5, 49.17], [-2.22, 7.74, 49.21], [-3.16, 6.8, 47.13], [-2.73, 4.38, 47.13], [0.4, 7.51, 45.07], [-2.2, 7.77, 45.07], [-3.16, 6.8, 43.01], [-2.73, 4.38, 43.01], [0.4, 7.51, 40.94], [-2.2, 7.77, 40.94], [-3.16, 6.8, 38.88], [-2.73, 4.38, 38.88], [0.4, 7.51, 36.82], [-2.2, 7.77, 36.82], [-3.17, 6.84, 34.72], [-2.76, 4.41, 34.78], [0.33, 7.54, 32.75], [-2.25, 7.79, 32.57], [-2.98, 6.61, 30.48], [-2.75, 4.21, 30.66], [-2.76, 10.04, 52.82], [-5.2, 10.46, 53.49], [-6.01, 9.64, 51.32], [-5.58, 7.22, 51.25], [-2.46, 10.35, 49.17], [-5.07, 10.59, 49.21], [-6.02, 9.65, 47.13], [-5.58, 7.23, 47.13], [-2.45, 10.37, 45.07], [-5.05, 10.62, 45.07], [-6.02, 9.65, 43.01], [-5.58, 7.23, 43.01], [-2.45, 10.37, 40.94], [-5.05, 10.62, 40.94], [-6.02, 9.65, 38.88], [-5.58, 7.23, 38.88], [-2.45, 10.37, 36.82], [-5.05, 10.62, 36.82], [-5.98, 9.65, 34.72], [-5.61, 7.21, 34.68], [-2.41, 10.41, 32.52], [-5.03, 10.57, 32.57], [-6.21, 9.84, 30.48], [-5.54, 7.29, 30.36], [2.94, 4.34, 52.82], [0.51, 4.76, 53.49], [-0.31, 3.94, 51.32], [0.13, 1.52, 51.25], [3.25, 4.65, 49.17], [0.63, 4.89, 49.21], [-0.31, 3.95, 47.13], [0.12, 1.53, 47.13], [3.25, 4.66, 45.07], [0.65, 4.92, 45.07], [-0.31, 3.95, 43.01], [0.12, 1.53, 43.01], [3.25, 4.66, 40.94], [0.65, 4.92, 40.94], [-0.31, 3.95, 38.88], [0.12, 1.53, 38.88], [3.25, 4.66, 36.82], [0.65, 4.92, 36.82], [-0.37, 3.9, 34.86], [0.15, 1.5, 34.78], [3.27, 4.59, 32.76], [0.71, 4.97, 32.96], [-0.59, 3.67, 31.47], [-0.05, 1.51, 30.67]], "largest_force_eV_per_A": 0.045}, "notes_on_the_results": {"warnings": ["r²SCAN all but closes LaP's gap, so its edges are less sure.", "The joined cell has next to no gap in r²SCAN, so the offsets depend on how the states there are filled."]}, "run_times": ["structure search with the learned potential PET-MAD and D3 (136 atoms): 189 s on 16 vCPUs (AMD EPYC).", "r²SCAN+rVV10 potentials and edges of a bulk crystal in our DFT code, 2 runs (2 to 4 atoms): 4 to 5 s each on 16 vCPUs (AMD EPYC).", "HSE06 band edges of a bulk crystal in our DFT code, 2 runs (2 to 4 atoms): 6 to 7 s each on 16 vCPUs (AMD EPYC).", "r²SCAN+rVV10 relaxation of a slab in our DFT code, 5 runs (64 to 136 atoms): 45 to 614 s each on 16 vCPUs (AMD EPYC, Intel Xeon).", "r²SCAN+rVV10 single point of a slab in our DFT code, 5 runs (64 to 136 atoms): 22 to 214 s each on 16 vCPUs (AMD EPYC)."]}